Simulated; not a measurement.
{"series": "Solutes at the step along [1-11] on Mo(110)", "what_changes": "the guest", "about": "These values are gathered from the members' own records, and the series may have further members that aren't given here. A pair of members is compared in the methods that have both. The methods disagree on it if two put it in opposite orders, each by more than any stated margin, and it's otherwise too close to tell if one is within that margin. Signs are counted likewise. A percentage is null where the mean size is within the margin. Agreement between methods doesn't show that they're right.", "quantities": [{"quantity": "the binding to the step, in eV", "methods_and_checks": ["Single points in VASP on PBEsol's structures, each stretched to the method's own bulk lattice, at 0 K and with no reconstruction. The method missed our check of whether guests gather at steps: r²SCAN+rVV10 matched 27 of 29 observations on our usual k-mesh, but so does always guessing steps. The cell's size is the largest numerical error that we found. In PBEsol tests of guests on Cu, Mo and Ru, terraces about 1.5 times as wide moved the binding by 0.01 to 0.12 eV, which is 5 to 40% of those over 0.1 eV."], "members": [{"member": "Ag", "note": "The single points leave forces of up to 0.42 eV/Å in RPBE, so relaxing further in that method would change the energy more than usual.", "r²SCAN+rVV10": 0.44, "PBEsol": 0.45, "RPBE": 0.3}, {"member": "Al", "r²SCAN+rVV10": 0.1, "PBEsol": 0.09, "RPBE": 0.05}, {"member": "Au", "note": "The single points leave forces of up to 0.40 eV/Å in RPBE, so relaxing further in that method would change the energy more than usual.", "r²SCAN+rVV10": 0.31, "PBEsol": 0.28, "RPBE": 0.26}, {"member": "Bi", "note": "The guest that began in the foot moved by 1.7 Å, and so has largely left that site.", "r²SCAN+rVV10": 0.59, "PBEsol": 0.57, "RPBE": 0.48}, {"member": "Co", "note": "The single points leave forces of up to 0.76 eV/Å in r²SCAN+rVV10 and 0.35 eV/Å in RPBE, so relaxing further in those methods would change the energy more than usual. In r²SCAN+rVV10 the guest's moment differs by up to 1.6 μB from that with which its site was relaxed, so the structure may not suit that state. ", "r²SCAN+rVV10": 0.26, "PBEsol": 0.31, "RPBE": 0.26}, {"member": "Cu", "r²SCAN+rVV10": 0.34, "PBEsol": 0.32, "RPBE": 0.3}, {"member": "Ga", "r²SCAN+rVV10": 0.23, "PBEsol": 0.21, "RPBE": 0.18}, {"member": "Ge", "r²SCAN+rVV10": 0.36, "PBEsol": 0.31, "RPBE": 0.3}, {"member": "In", "r²SCAN+rVV10": 0.14, "PBEsol": 0.13, "RPBE": 0.12}, {"member": "Mg", "r²SCAN+rVV10": 0.49, "PBEsol": 0.49, "RPBE": 0.36}, {"member": "Mn", "note": "The single points leave forces of up to 0.99 eV/Å in r²SCAN+rVV10 and 0.48 eV/Å in RPBE, so relaxing further in those methods would change the energy more than usual. In r²SCAN+rVV10 the guest's moment differs by up to 1.3 μB from that with which its site was relaxed, so the structure may not suit that state.", "r²SCAN+rVV10": 0.2, "PBEsol": 0.18, "RPBE": 0.16}, {"member": "Pb", "note": "The guest that began in the foot moved by 1.4 Å, and so has largely left that site.", "r²SCAN+rVV10": 0.32, "PBEsol": 0.29, "RPBE": 0.33}, {"member": "Pd", "r²SCAN+rVV10": 0.34, "PBEsol": 0.3, "RPBE": 0.26}, {"member": "Pt", "r²SCAN+rVV10": 0.25, "PBEsol": 0.21, "RPBE": 0.24}, {"member": "Ru", "r²SCAN+rVV10": 0.22, "PBEsol": 0.18, "RPBE": 0.2}, {"member": "Sb", "note": "The guest that began in the foot moved by 1.2 Å, and so has largely left that site.", "r²SCAN+rVV10": 0.55, "PBEsol": 0.49, "RPBE": 0.49}, {"member": "Si", "r²SCAN+rVV10": 0.3, "PBEsol": 0.24, "RPBE": 0.24}, {"member": "Sn", "r²SCAN+rVV10": 0.25, "PBEsol": 0.22, "RPBE": 0.21}, {"member": "W", "r²SCAN+rVV10": 0.13, "PBEsol": 0.12, "RPBE": 0.13}, {"member": "Zn", "r²SCAN+rVV10": 0.28, "PBEsol": 0.27, "RPBE": 0.24}], "agreement": {"margin": 0.05, "all methods": {"on_each_member's_sign": {"agree": 19, "disagree": 0, "too_close_to_tell": 1}, "on_each_pair's_order": {"agree": 119, "disagree": 0, "too_close_to_tell": 71}}, "PBEsol against r²SCAN+rVV10": {"on_each_member's_sign": {"agree": 20, "disagree": 0}, "on_each_pair's_order": {"agree": 134, "disagree": 0, "too_close_to_tell": 56}, "mean_difference": -0.022, "mean_absolute_difference_as_percent_of_the_mean_size": 9.2, "mean_absolute_difference_in_changes_between_members_as_percent_of_their_mean_size": 18.4}, "RPBE against r²SCAN+rVV10": {"on_each_member's_sign": {"agree": 19, "disagree": 0, "too_close_to_tell": 1}, "on_each_pair's_order": {"agree": 126, "disagree": 0, "too_close_to_tell": 64}, "mean_difference": -0.0495, "mean_absolute_difference_as_percent_of_the_mean_size": 16.6, "mean_absolute_difference_in_changes_between_members_as_percent_of_their_mean_size": 30.4}}}, {"quantity": "the energy in the edge, relative to that in the terrace, in eV", "methods_and_checks": ["Single points in VASP on PBEsol's structures, each stretched to the method's own bulk lattice, at 0 K and with no reconstruction. The method missed our check of whether guests gather at steps: r²SCAN+rVV10 matched 27 of 29 observations on our usual k-mesh, but so does always guessing steps. The cell's size is the largest numerical error that we found. In PBEsol tests of guests on Cu, Mo and Ru, terraces about 1.5 times as wide moved the binding by 0.01 to 0.12 eV, which is 5 to 40% of those over 0.1 eV."], "members": [{"member": "Ag", "note": "The single points leave forces of up to 0.42 eV/Å in RPBE, so relaxing further in that method would change the energy more than usual.", "r²SCAN+rVV10": -0.37, "PBEsol": -0.34, "RPBE": -0.36}, {"member": "Al", "r²SCAN+rVV10": -0.1, "PBEsol": -0.09, "RPBE": -0.05}, {"member": "Au", "note": "The single points leave forces of up to 0.40 eV/Å in RPBE, so relaxing further in that method would change the energy more than usual.", "r²SCAN+rVV10": -0.31, "PBEsol": -0.28, "RPBE": -0.31}, {"member": "Bi", "note": "The guest that began in the foot moved by 1.7 Å, and so has largely left that site.", "r²SCAN+rVV10": -0.62, "PBEsol": -0.56, "RPBE": -0.56}, {"member": "Co", "note": "The single points leave forces of up to 0.76 eV/Å in r²SCAN+rVV10 and 0.35 eV/Å in RPBE, so relaxing further in those methods would change the energy more than usual. In r²SCAN+rVV10 the guest's moment differs by up to 1.6 μB from that with which its site was relaxed, so the structure may not suit that state. ", "r²SCAN+rVV10": -0.26, "PBEsol": -0.31, "RPBE": -0.26}, {"member": "Cu", "r²SCAN+rVV10": -0.34, "PBEsol": -0.32, "RPBE": -0.29}, {"member": "Ga", "r²SCAN+rVV10": -0.23, "PBEsol": -0.21, "RPBE": -0.18}, {"member": "Ge", "r²SCAN+rVV10": -0.36, "PBEsol": -0.31, "RPBE": -0.3}, {"member": "In", "r²SCAN+rVV10": -0.14, "PBEsol": -0.13, "RPBE": -0.12}, {"member": "Mg", "r²SCAN+rVV10": -0.27, "PBEsol": -0.27, "RPBE": -0.19}, {"member": "Mn", "note": "The single points leave forces of up to 0.99 eV/Å in r²SCAN+rVV10 and 0.48 eV/Å in RPBE, so relaxing further in those methods would change the energy more than usual. In r²SCAN+rVV10 the guest's moment differs by up to 1.3 μB from that with which its site was relaxed, so the structure may not suit that state.", "r²SCAN+rVV10": -0.2, "PBEsol": -0.18, "RPBE": -0.16}, {"member": "Pb", "note": "The guest that began in the foot moved by 1.4 Å, and so has largely left that site.", "r²SCAN+rVV10": -0.32, "PBEsol": -0.29, "RPBE": -0.3}, {"member": "Pd", "r²SCAN+rVV10": -0.34, "PBEsol": -0.3, "RPBE": -0.32}, {"member": "Pt", "r²SCAN+rVV10": -0.25, "PBEsol": -0.21, "RPBE": -0.24}, {"member": "Ru", "r²SCAN+rVV10": -0.22, "PBEsol": -0.18, "RPBE": -0.2}, {"member": "Sb", "note": "The guest that began in the foot moved by 1.2 Å, and so has largely left that site.", "r²SCAN+rVV10": -0.55, "PBEsol": -0.49, "RPBE": -0.49}, {"member": "Si", "r²SCAN+rVV10": -0.3, "PBEsol": -0.24, "RPBE": -0.24}, {"member": "Sn", "r²SCAN+rVV10": -0.25, "PBEsol": -0.22, "RPBE": -0.21}, {"member": "W", "r²SCAN+rVV10": 0.14, "PBEsol": 0.13, "RPBE": 0.14}, {"member": "Zn", "r²SCAN+rVV10": -0.28, "PBEsol": -0.27, "RPBE": -0.24}], "agreement": {"margin": 0.05, "all methods": {"on_each_member's_sign": {"agree": 19, "disagree": 0, "too_close_to_tell": 1}, "on_each_pair's_order": {"agree": 118, "disagree": 0, "too_close_to_tell": 72}}, "PBEsol against r²SCAN+rVV10": {"on_each_member's_sign": {"agree": 20, "disagree": 0}, "on_each_pair's_order": {"agree": 123, "disagree": 0, "too_close_to_tell": 67}, "mean_difference": 0.025, "mean_absolute_difference_as_percent_of_the_mean_size": 10.6, "mean_absolute_difference_in_changes_between_members_as_percent_of_their_mean_size": 17.9}, "RPBE against r²SCAN+rVV10": {"on_each_member's_sign": {"agree": 19, "disagree": 0, "too_close_to_tell": 1}, "on_each_pair's_order": {"agree": 127, "disagree": 0, "too_close_to_tell": 63}, "mean_difference": 0.0345, "mean_absolute_difference_as_percent_of_the_mean_size": 11.8, "mean_absolute_difference_in_changes_between_members_as_percent_of_their_mean_size": 17.3}}}, {"quantity": "the energy in the foot, relative to that in the terrace, in eV", "methods_and_checks": ["Single points in VASP on PBEsol's structures, each stretched to the method's own bulk lattice, at 0 K and with no reconstruction. The method missed our check of whether guests gather at steps: r²SCAN+rVV10 matched 27 of 29 observations on our usual k-mesh, but so does always guessing steps. The cell's size is the largest numerical error that we found. In PBEsol tests of guests on Cu, Mo and Ru, terraces about 1.5 times as wide moved the binding by 0.01 to 0.12 eV, which is 5 to 40% of those over 0.1 eV."], "members": [{"member": "Ag", "note": "The single points leave forces of up to 0.42 eV/Å in RPBE, so relaxing further in that method would change the energy more than usual.", "r²SCAN+rVV10": 0.88, "PBEsol": 0.83, "RPBE": 0.87}, {"member": "Al", "r²SCAN+rVV10": 0.7, "PBEsol": 0.66, "RPBE": 0.6}, {"member": "Au", "note": "The single points leave forces of up to 0.40 eV/Å in RPBE, so relaxing further in that method would change the energy more than usual.", "r²SCAN+rVV10": 0.76, "PBEsol": 0.69, "RPBE": 0.72}, {"member": "Bi", "note": "The guest that began in the foot moved by 1.7 Å, and so has largely left that site.", "r²SCAN+rVV10": 1.45, "PBEsol": 1.4, "RPBE": 1.29}, {"member": "Co", "note": "The single points leave forces of up to 0.76 eV/Å in r²SCAN+rVV10 and 0.35 eV/Å in RPBE, so relaxing further in those methods would change the energy more than usual. In r²SCAN+rVV10 the guest's moment differs by up to 1.6 μB from that with which its site was relaxed, so the structure may not suit that state. ", "r²SCAN+rVV10": 0.37, "PBEsol": 0.47, "RPBE": 0.42}, {"member": "Cu", "r²SCAN+rVV10": 0.64, "PBEsol": 0.62, "RPBE": 0.62}, {"member": "Ga", "r²SCAN+rVV10": 0.87, "PBEsol": 0.84, "RPBE": 0.82}, {"member": "Ge", "r²SCAN+rVV10": 1.07, "PBEsol": 1.01, "RPBE": 0.99}, {"member": "In", "r²SCAN+rVV10": 1.28, "PBEsol": 1.23, "RPBE": 1.23}, {"member": "Mg", "r²SCAN+rVV10": 0.97, "PBEsol": 0.96, "RPBE": 0.86}, {"member": "Mn", "note": "The single points leave forces of up to 0.99 eV/Å in r²SCAN+rVV10 and 0.48 eV/Å in RPBE, so relaxing further in those methods would change the energy more than usual. In r²SCAN+rVV10 the guest's moment differs by up to 1.3 μB from that with which its site was relaxed, so the structure may not suit that state.", "r²SCAN+rVV10": 0.51, "PBEsol": 0.31, "RPBE": 0.37}, {"member": "Pb", "note": "The guest that began in the foot moved by 1.4 Å, and so has largely left that site.", "r²SCAN+rVV10": 1.58, "PBEsol": 1.49, "RPBE": 1.42}, {"member": "Pd", "r²SCAN+rVV10": 0.65, "PBEsol": 0.62, "RPBE": 0.63}, {"member": "Pt", "r²SCAN+rVV10": 0.58, "PBEsol": 0.54, "RPBE": 0.55}, {"member": "Ru", "r²SCAN+rVV10": 0.26, "PBEsol": 0.27, "RPBE": 0.28}, {"member": "Sb", "note": "The guest that began in the foot moved by 1.2 Å, and so has largely left that site.", "r²SCAN+rVV10": 1.49, "PBEsol": 1.38, "RPBE": 1.31}, {"member": "Si", "r²SCAN+rVV10": 0.89, "PBEsol": 0.82, "RPBE": 0.79}, {"member": "Sn", "r²SCAN+rVV10": 1.37, "PBEsol": 1.3, "RPBE": 1.28}, {"member": "W", "r²SCAN+rVV10": -0.13, "PBEsol": -0.12, "RPBE": -0.13}, {"member": "Zn", "r²SCAN+rVV10": 0.75, "PBEsol": 0.72, "RPBE": 0.72}], "agreement": {"margin": 0.05, "all methods": {"on_each_member's_sign": {"agree": 20, "disagree": 0}, "on_each_pair's_order": {"agree": 171, "disagree": 1, "too_close_to_tell": 18}}, "PBEsol against r²SCAN+rVV10": {"on_each_member's_sign": {"agree": 20, "disagree": 0}, "on_each_pair's_order": {"agree": 177, "disagree": 1, "too_close_to_tell": 12}, "mean_difference": -0.045, "mean_absolute_difference_as_percent_of_the_mean_size": 6.6, "mean_absolute_difference_in_changes_between_members_as_percent_of_their_mean_size": 11.7}, "RPBE against r²SCAN+rVV10": {"on_each_member's_sign": {"agree": 20, "disagree": 0}, "on_each_pair's_order": {"agree": 174, "disagree": 0, "too_close_to_tell": 16}, "mean_difference": -0.065, "mean_absolute_difference_as_percent_of_the_mean_size": 8.4, "mean_absolute_difference_in_changes_between_members_as_percent_of_their_mean_size": 14.7}}}, {"quantity": "the energy added against the step, relative to that in the terrace, in eV", "methods_and_checks": ["Single points in VASP on PBEsol's structures, each stretched to the method's own bulk lattice, at 0 K and with no reconstruction. The method missed our check of whether guests gather at steps: r²SCAN+rVV10 matched 27 of 29 observations on our usual k-mesh, but so does always guessing steps. The cell's size is the largest numerical error that we found. In PBEsol tests of guests on Cu, Mo and Ru, terraces about 1.5 times as wide moved the binding by 0.01 to 0.12 eV, which is 5 to 40% of those over 0.1 eV."], "members": [{"member": "Ag", "note": "The single points leave forces of up to 0.42 eV/Å in RPBE, so relaxing further in that method would change the energy more than usual.", "r²SCAN+rVV10": -0.54, "PBEsol": -0.49, "RPBE": -0.6}, {"member": "Al", "r²SCAN+rVV10": 0.26, "PBEsol": 0.23, "RPBE": 0.29}, {"member": "Au", "note": "The single points leave forces of up to 0.40 eV/Å in RPBE, so relaxing further in that method would change the energy more than usual.", "r²SCAN+rVV10": -0.26, "PBEsol": -0.22, "RPBE": -0.35}, {"member": "Bi", "note": "The guest that began in the foot moved by 1.7 Å, and so has largely left that site.", "r²SCAN+rVV10": -0.63, "PBEsol": -0.57, "RPBE": -0.6}, {"member": "Co", "note": "The single points leave forces of up to 0.76 eV/Å in r²SCAN+rVV10 and 0.35 eV/Å in RPBE, so relaxing further in those methods would change the energy more than usual. In r²SCAN+rVV10 the guest's moment differs by up to 1.6 μB from that with which its site was relaxed, so the structure may not suit that state. ", "r²SCAN+rVV10": 0.06, "PBEsol": -0.02, "RPBE": -0.03}, {"member": "Cu", "r²SCAN+rVV10": -0.28, "PBEsol": -0.28, "RPBE": -0.3}, {"member": "Ga", "r²SCAN+rVV10": 0.03, "PBEsol": 0.02, "RPBE": 0.01}, {"member": "Ge", "r²SCAN+rVV10": -0.07, "PBEsol": -0.05, "RPBE": -0.08}, {"member": "In", "r²SCAN+rVV10": -0.03, "PBEsol": -0.05, "RPBE": -0.08}, {"member": "Mg", "r²SCAN+rVV10": -0.49, "PBEsol": -0.49, "RPBE": -0.36}, {"member": "Mn", "note": "The single points leave forces of up to 0.99 eV/Å in r²SCAN+rVV10 and 0.48 eV/Å in RPBE, so relaxing further in those methods would change the energy more than usual. In r²SCAN+rVV10 the guest's moment differs by up to 1.3 μB from that with which its site was relaxed, so the structure may not suit that state.", "r²SCAN+rVV10": -0.16, "PBEsol": 0.08, "RPBE": -0.04}, {"member": "Pb", "note": "The guest that began in the foot moved by 1.4 Å, and so has largely left that site.", "r²SCAN+rVV10": -0.28, "PBEsol": -0.27, "RPBE": -0.33}, {"member": "Pd", "r²SCAN+rVV10": -0.31, "PBEsol": -0.27, "RPBE": -0.38}, {"member": "Pt", "r²SCAN+rVV10": 0.05, "PBEsol": 0.08, "RPBE": -0.06}, {"member": "Ru", "r²SCAN+rVV10": 0.23, "PBEsol": 0.26, "RPBE": 0.15}, {"member": "Sb", "note": "The guest that began in the foot moved by 1.2 Å, and so has largely left that site.", "r²SCAN+rVV10": -0.4, "PBEsol": -0.34, "RPBE": -0.39}, {"member": "Si", "r²SCAN+rVV10": 0.14, "PBEsol": 0.19, "RPBE": 0.16}, {"member": "Sn", "r²SCAN+rVV10": -0.03, "PBEsol": -0.03, "RPBE": -0.07}, {"member": "W", "r²SCAN+rVV10": 1.0, "PBEsol": 0.95, "RPBE": 0.89}, {"member": "Zn", "r²SCAN+rVV10": -0.19, "PBEsol": -0.2, "RPBE": -0.22}], "agreement": {"margin": 0.05, "all methods": {"on_each_member's_sign": {"agree": 13, "disagree": 2, "too_close_to_tell": 5}, "on_each_pair's_order": {"agree": 152, "disagree": 6, "too_close_to_tell": 32}}, "PBEsol against r²SCAN+rVV10": {"on_each_member's_sign": {"agree": 13, "disagree": 1, "too_close_to_tell": 6}, "on_each_pair's_order": {"agree": 163, "disagree": 5, "too_close_to_tell": 22}, "mean_difference": 0.0215, "mean_absolute_difference_as_percent_of_the_mean_size": 15.3, "mean_absolute_difference_in_changes_between_members_as_percent_of_their_mean_size": 16.2}, "RPBE against r²SCAN+rVV10": {"on_each_member's_sign": {"agree": 14, "disagree": 0, "too_close_to_tell": 6}, "on_each_pair's_order": {"agree": 155, "disagree": 0, "too_close_to_tell": 35}, "mean_difference": -0.0245, "mean_absolute_difference_as_percent_of_the_mean_size": 21.5, "mean_absolute_difference_in_changes_between_members_as_percent_of_their_mean_size": 19.4}}}, {"quantity": "the energy added on the terrace, relative to that in the terrace, in eV", "methods_and_checks": ["Single points in VASP on PBEsol's structures, each stretched to the method's own bulk lattice, at 0 K and with no reconstruction. The method missed our check of whether guests gather at steps: r²SCAN+rVV10 matched 27 of 29 observations on our usual k-mesh, but so does always guessing steps. The cell's size is the largest numerical error that we found. In PBEsol tests of guests on Cu, Mo and Ru, terraces about 1.5 times as wide moved the binding by 0.01 to 0.12 eV, which is 5 to 40% of those over 0.1 eV."], "members": [{"member": "Ag", "note": "The single points leave forces of up to 0.42 eV/Å in RPBE, so relaxing further in that method would change the energy more than usual.", "r²SCAN+rVV10": -0.11, "PBEsol": -0.04, "RPBE": -0.3}, {"member": "Al", "r²SCAN+rVV10": 1.19, "PBEsol": 1.14, "RPBE": 1.11}, {"member": "Au", "note": "The single points leave forces of up to 0.40 eV/Å in RPBE, so relaxing further in that method would change the energy more than usual.", "r²SCAN+rVV10": 0.15, "PBEsol": 0.24, "RPBE": -0.1}, {"member": "Bi", "note": "The guest that began in the foot moved by 1.7 Å, and so has largely left that site.", "r²SCAN+rVV10": -0.04, "PBEsol": 0.04, "RPBE": -0.13}, {"member": "Co", "note": "The single points leave forces of up to 0.76 eV/Å in r²SCAN+rVV10 and 0.35 eV/Å in RPBE, so relaxing further in those methods would change the energy more than usual. In r²SCAN+rVV10 the guest's moment differs by up to 1.6 μB from that with which its site was relaxed, so the structure may not suit that state. ", "r²SCAN+rVV10": 0.56, "PBEsol": 0.46, "RPBE": 0.34}, {"member": "Cu", "r²SCAN+rVV10": 0.31, "PBEsol": 0.3, "RPBE": 0.14}, {"member": "Ga", "r²SCAN+rVV10": 0.86, "PBEsol": 0.81, "RPBE": 0.68}, {"member": "Ge", "r²SCAN+rVV10": 0.66, "PBEsol": 0.69, "RPBE": 0.53}, {"member": "In", "r²SCAN+rVV10": 0.76, "PBEsol": 0.71, "RPBE": 0.53}, {"member": "Mg", "r²SCAN+rVV10": 0.16, "PBEsol": 0.14, "RPBE": 0.23}, {"member": "Mn", "note": "The single points leave forces of up to 0.99 eV/Å in r²SCAN+rVV10 and 0.48 eV/Å in RPBE, so relaxing further in those methods would change the energy more than usual. In r²SCAN+rVV10 the guest's moment differs by up to 1.3 μB from that with which its site was relaxed, so the structure may not suit that state.", "r²SCAN+rVV10": 0.56, "PBEsol": 0.81, "RPBE": 0.59}, {"member": "Pb", "note": "The guest that began in the foot moved by 1.4 Å, and so has largely left that site.", "r²SCAN+rVV10": 0.45, "PBEsol": 0.45, "RPBE": 0.25}, {"member": "Pd", "r²SCAN+rVV10": 0.05, "PBEsol": 0.14, "RPBE": -0.12}, {"member": "Pt", "r²SCAN+rVV10": 0.43, "PBEsol": 0.52, "RPBE": 0.2}, {"member": "Ru", "r²SCAN+rVV10": 0.54, "PBEsol": 0.63, "RPBE": 0.37}, {"member": "Sb", "note": "The guest that began in the foot moved by 1.2 Å, and so has largely left that site.", "r²SCAN+rVV10": 0.22, "PBEsol": 0.3, "RPBE": 0.11}, {"member": "Si", "r²SCAN+rVV10": 0.94, "PBEsol": 1.0, "RPBE": 0.84}, {"member": "Sn", "r²SCAN+rVV10": 0.82, "PBEsol": 0.8, "RPBE": 0.62}, {"member": "W", "r²SCAN+rVV10": 1.78, "PBEsol": 1.76, "RPBE": 1.54}, {"member": "Zn", "r²SCAN+rVV10": 0.5, "PBEsol": 0.45, "RPBE": 0.31}], "agreement": {"margin": 0.05, "all methods": {"on_each_member's_sign": {"agree": 16, "disagree": 2, "too_close_to_tell": 2}, "on_each_pair's_order": {"agree": 164, "disagree": 7, "too_close_to_tell": 19}}, "PBEsol against r²SCAN+rVV10": {"on_each_member's_sign": {"agree": 17, "disagree": 0, "too_close_to_tell": 3}, "on_each_pair's_order": {"agree": 171, "disagree": 4, "too_close_to_tell": 15}, "mean_difference": 0.028, "mean_absolute_difference_as_percent_of_the_mean_size": 11.7, "mean_absolute_difference_in_changes_between_members_as_percent_of_their_mean_size": 17.7}, "RPBE against r²SCAN+rVV10": {"on_each_member's_sign": {"agree": 17, "disagree": 1, "too_close_to_tell": 2}, "on_each_pair's_order": {"agree": 169, "disagree": 4, "too_close_to_tell": 17}, "mean_difference": -0.152, "mean_absolute_difference_as_percent_of_the_mean_size": 29.3, "mean_absolute_difference_in_changes_between_members_as_percent_of_their_mean_size": 18.5}}}]}